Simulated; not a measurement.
{"material": "Pnma YCuS₂(100) on P6₃mc ZnS(10-10) [4H polytype]", "family": "junctions of semiconductors and insulators", "design": {"substrate": "ZnS P6_3mc", "film": "YCuS2", "fit": 1}, "method": "One abrupt interface between two stoichiometric slabs in vacuum, at 0 K, with the film strained to the substrate. Indices are on the axes of each space group's standard setting. Each crystal was relaxed beforehand in r²SCAN+rVV10 in VASP. The learned potential PET-MAD ranked its faces and endings, and with D3 chose the arrangement, and but for magnetic metals and some other magnets set the film's thinning and inner displacements and each slab's far face, which DFT holds as they are. r²SCAN+rVV10 in our DFT code (PAW, 480 eV, dipole correction) relaxed up to 6 Å on each side of the interface, and the same atoms of each slab alone, for up to three pairs of endings. The values are those of the pair with the highest work of separation less the cost of its two cuts, which is the potential's less what the bare slabs gain in DFT. Band edges are those of the unstrained bulk crystals in HSE06, plus any spin–orbit shift from r²SCAN in VASP, lined up by the atoms' potentials in each slab's middle, and followed to the interface along any field there.", "check_against_measurements": {"summary": "The valence offsets were compared with published measurements on 103 pairs, whatever face was measured, and the conduction offsets on 40, many of them derived from measured gaps. They were 0.91 and 0.93 eV off (root mean square). Half of the valence offsets were within 0.38 eV, but 19 missed by over 1 eV, and the worst by 3.9 eV. Sorted afterwards, those with a face that is said to be made neutral by a partly filled plane, or with a warning of a field, did no better than predicting no change, and those with a gap of over 6 eV were about 1.2 eV off. The work and the dipole are unchecked. About a fifth of the library was added after this comparison: most of its magnets, ordered alloys and semimetals, every crystal of over 24 atoms, and those with Pr, Nd or a noble gas.", "properties": {"valence offset": {"bar": "missed, with a mean error in a change of 0.92 eV, against a bar of 0.35 and 1.76 for predicting no change", "least_change_taken_as_resolved": "0.95 eV"}, "conduction offset": {"bar": "missed, with a mean error in a change of 0.70 eV, against a bar of 0.35 and 1.42 for predicting no change", "least_change_taken_as_resolved": "0.95 eV"}}}, "warnings": ["Nothing tests how far the two crystals would react in time, or whether this interface could be grown. Other faces, endings or oxygen contents can give very different values."], "substrate": {"formula": "ZnS", "space_group": "P6_3mc", "lattice_lengths_A": [3.796, 3.796, 12.425], "face": "(10-10)", "cells_in_the_ending": 1, "outer_planes_before_relaxing": "ZnS, Zn₂S₂ at 1.1 Å, ZnS at 2.2 Å", "on_the_relaxed_bare_face": "each element's outermost atom lies at a depth of 0.0 Å for S and 0.7 Å for Zn", "hse06_gap_eV": 3.44, "r2scan_rvv10_gap_without_spin_orbit_coupling_eV": 2.73, "spin_orbit_coupling_included": true, "bare_ionisation_energy_eV": 6.83, "bare_electron_affinity_eV": 3.39}, "film": {"formula": "YCuS2", "space_group": "Pnma", "lattice_lengths_A": [13.398, 3.93, 6.229], "face": "(100)", "cells_in_the_ending": 1, "outer_planes_before_relaxing": "S, Y at 0.9 Å, CuS at 2.2 Å", "on_the_relaxed_bare_face": "each element's outermost atom lies at a depth of 0.0 Å for S, 1.1 Å for Y and 2.1 Å for Cu", "note": "The lattice lengths are the unstrained crystal's, and the bare levels the strained film's.", "hse06_gap_eV": 2.65, "r2scan_rvv10_gap_without_spin_orbit_coupling_eV": 1.89, "spin_orbit_coupling_included": true, "bare_ionisation_energy_eV": 6.26, "bare_electron_affinity_eV": 3.6}, "fit": "2 cells of YCuS₂(100) on 1 of ZnS(10-10), with [010] along [1-210], in 47.2 Å² and 96 atoms; the film is strained by −0.3% and −3.4% in the plane and +1.8% along its normal", "values": {"valence_offset_eV": 0.55, "conduction_offset_eV": -0.24, "work_of_separation_J_per_m2": 0.59, "shortest_distance_across_A": 2.33, "interface_dipole_eV": -0.03, "alignment": "straddling (type I), with the lower conduction edge in YCuS₂ and the higher valence edge in YCuS₂"}, "standard_errors": {}, "definitions": {"valence_offset_eV": "The film's valence edge less the substrate's.", "conduction_offset_eV": "The film's conduction edge less the substrate's.", "work_of_separation_J_per_m2": "The energy to part the interface into two relaxed slabs, with the film still strained.", "shortest_distance_across_A": "The shortest distance between an atom of the substrate and one of the film.", "interface_dipole_eV": "How far joining raises the film's levels against the substrate's, from where a common vacuum level puts them."}, "search": ["the learned potential PET-MAD, with D3's dispersion, relaxed 32 placings, and has a work of separation of 0.62 J/m² for this one", "ZnS ends, before relaxing and in one cell of its face, in ZnS, Zn₂S₂ at 1.1 Å, ZnS at 2.2 Å", "YCuS₂ ends, before relaxing and in one cell of its face, in S, Y at 0.9 Å, CuS at 2.2 Å", "this ZnS is the 4H polytype, with four planes of anions to a repeat"], "other_endings": [], "bonding": "shortest distance across 2.33 Å (S–Zn, the film's atom first); contacts within 1.17 times their covalent radii and 0.7 Å of both atoms' shortest: S–Zn 2.1 per nm² at 2.33 Å, Y–S 4.2 per nm² at 3.20–3.29 Å, Y–Zn 2.1 per nm² at 3.54 Å", "structure": {"cell_A": [[3.796, 0.0, 0.0], [0.0, 12.425, 0.0], [0.0, 0.0, 53.76]], "symbols": "Zn S Zn Zn S S Zn S Zn S Zn Zn S S Zn S Zn S Zn Zn S S Zn S Zn S Zn Zn S S Zn S Zn S Zn Zn S S Zn S Zn S Zn Zn S S Zn S S Y Cu S S Cu Y S S Y Cu S S Cu Y S S Y Cu S S Cu Y S S Y Cu S S Cu Y S S Y Cu S S Cu Y S S Y Cu S S Cu Y S", "substrate_atoms": 48, "positions_from_the_learned_potential_A": [[3.8, 2.66, 7.66], [3.79, 0.62, 6.98], [1.89, 12.23, 8.04], [1.89, 6.01, 8.79], [1.9, 9.95, 8.11], [1.9, 3.84, 8.21], [3.79, 9.54, 9.26], [3.79, 7.03, 9.37], [1.9, 2.98, 10.49], [1.9, 0.69, 10.36], [3.79, 12.41, 11.51], [0.0, 6.2, 11.57], [3.8, 10.08, 11.54], [3.8, 3.87, 11.5], [1.9, 9.32, 12.62], [1.9, 6.99, 12.62], [0.0, 3.11, 13.71], [0.0, 0.78, 13.71], [1.9, 12.42, 14.81], [1.9, 6.21, 14.81], [1.9, 10.1, 14.81], [1.9, 3.89, 14.81], [3.8, 9.32, 15.9], [3.8, 6.99, 15.9], [1.9, 3.11, 17.0], [1.9, 0.78, 17.0], [0.0, 12.42, 18.1], [0.0, 6.21, 18.1], [0.0, 10.1, 18.1], [0.0, 3.89, 18.1], [1.9, 9.32, 19.19], [1.9, 6.99, 19.19], [0.0, 3.11, 20.29], [0.0, 0.78, 20.29], [1.9, 0.01, 21.36], [1.9, 6.18, 21.38], [1.9, 10.1, 21.37], [1.9, 3.86, 21.37], [0.0, 9.23, 22.4], [3.79, 6.94, 22.52], [1.91, 3.34, 23.65], [1.9, 0.83, 23.59], [0.0, 12.17, 24.13], [3.78, 6.14, 24.72], [0.01, 9.99, 24.61], [0.01, 3.87, 24.76], [1.91, 9.21, 25.75], [1.89, 6.94, 26.01], [0.05, 1.21, 46.78], [1.95, 6.05, 45.69], [0.05, 2.04, 44.66], [0.05, 4.37, 44.52], [1.95, 1.24, 43.41], [1.95, 3.56, 43.36], [0.05, 12.11, 42.16], [1.95, 4.33, 41.21], [0.05, 1.22, 39.95], [1.95, 2.8, 39.0], [0.05, 0.4, 37.83], [0.05, 4.28, 37.67], [1.95, 1.22, 36.67], [1.95, 5.1, 36.51], [0.05, 2.69, 35.34], [1.95, 4.27, 34.39], [0.05, 1.16, 33.13], [1.95, 5.81, 32.14], [0.04, 2.01, 31.04], [0.05, 4.33, 30.89], [1.95, 1.14, 29.9], [1.94, 3.54, 29.87], [0.05, 12.0, 28.82], [1.98, 3.89, 27.69], [0.05, 7.42, 46.78], [1.95, 12.26, 45.69], [0.05, 8.25, 44.66], [0.05, 10.58, 44.52], [1.95, 7.45, 43.41], [1.95, 9.78, 43.36], [0.05, 5.89, 42.16], [1.95, 10.54, 41.21], [0.05, 7.43, 39.95], [1.95, 9.01, 39.0], [0.05, 6.61, 37.83], [0.05, 10.49, 37.67], [1.95, 7.43, 36.67], [1.95, 11.31, 36.51], [0.05, 8.9, 35.34], [1.95, 10.48, 34.39], [0.05, 7.37, 33.13], [1.95, 12.0, 32.22], [0.05, 8.04, 30.91], [0.05, 10.43, 30.92], [1.95, 7.25, 29.72], [1.95, 9.57, 29.66], [0.09, 5.59, 28.19], [1.95, 10.63, 27.6]], "relaxed_positions_A": [[3.8, 2.66, 7.66], [3.79, 0.62, 6.98], [1.89, 12.23, 8.04], [1.89, 6.01, 8.79], [1.9, 9.95, 8.11], [1.9, 3.84, 8.21], [3.79, 9.54, 9.26], [3.79, 7.03, 9.37], [1.9, 2.98, 10.49], [1.9, 0.69, 10.36], [3.79, 12.41, 11.51], [0.0, 6.2, 11.57], [3.8, 10.08, 11.54], [3.8, 3.87, 11.5], [1.9, 9.32, 12.62], [1.9, 6.99, 12.62], [0.0, 3.11, 13.71], [0.0, 0.78, 13.71], [1.9, 12.42, 14.81], [1.9, 6.21, 14.81], [1.9, 10.1, 14.81], [1.9, 3.89, 14.81], [3.8, 9.32, 15.9], [3.8, 6.99, 15.9], [1.9, 3.11, 17.0], [1.9, 0.78, 17.0], [0.0, 12.42, 18.1], [0.0, 6.21, 18.1], [0.0, 10.1, 18.1], [0.0, 3.89, 18.1], [1.9, 9.32, 19.19], [1.9, 6.99, 19.19], [0.0, 3.11, 20.29], [0.0, 0.78, 20.29], [1.9, 0.01, 21.36], [1.9, 6.18, 21.39], [1.9, 10.1, 21.37], [1.9, 3.87, 21.35], [0.0, 9.22, 22.4], [3.79, 6.94, 22.52], [1.91, 3.34, 23.64], [1.9, 0.84, 23.59], [0.0, 12.18, 24.14], [3.79, 6.13, 24.75], [0.01, 9.99, 24.6], [0.01, 3.86, 24.74], [1.9, 9.21, 25.74], [1.89, 6.95, 26.0], [0.05, 1.22, 46.78], [1.95, 6.07, 45.69], [0.06, 2.05, 44.67], [0.05, 4.38, 44.52], [1.95, 1.25, 43.41], [1.95, 3.58, 43.37], [0.05, 12.12, 42.16], [1.95, 4.34, 41.21], [0.05, 1.24, 39.96], [1.95, 2.81, 39.0], [0.06, 0.41, 37.83], [0.05, 4.29, 37.67], [1.95, 1.23, 36.67], [1.95, 5.11, 36.52], [0.06, 2.71, 35.35], [1.95, 4.28, 34.39], [0.05, 1.17, 33.13], [1.95, 5.83, 32.16], [0.05, 2.0, 31.03], [0.05, 4.32, 30.89], [1.95, 1.13, 29.88], [1.95, 3.53, 29.89], [0.05, 11.98, 28.82], [1.96, 3.91, 27.69], [0.05, 7.43, 46.78], [1.95, 12.28, 45.69], [0.06, 8.26, 44.67], [0.05, 10.59, 44.52], [1.95, 7.47, 43.41], [1.95, 9.79, 43.37], [0.05, 5.91, 42.16], [1.95, 10.55, 41.21], [0.05, 7.45, 39.96], [1.95, 9.03, 39.0], [0.06, 6.63, 37.83], [0.05, 10.5, 37.67], [1.95, 7.44, 36.67], [1.95, 11.32, 36.52], [0.06, 8.92, 35.35], [1.95, 10.49, 34.39], [0.05, 7.38, 33.13], [1.95, 12.02, 32.23], [0.05, 8.06, 30.93], [0.05, 10.42, 30.94], [1.95, 7.27, 29.74], [1.95, 9.57, 29.69], [0.07, 5.59, 28.25], [1.94, 10.59, 27.62]], "largest_force_eV_per_A": 0.072}, "run_times": ["structure search with the learned potential PET-MAD and D3 (96 atoms): 160 s on 16 vCPUs (AMD EPYC).", "r²SCAN+rVV10 potentials and edges of a bulk crystal in our DFT code, 2 runs (8 to 16 atoms): 5 to 7 s each on 16 vCPUs (AMD EPYC).", "HSE06 band edges of a bulk crystal in our DFT code, 2 runs (8 to 16 atoms): 10 to 20 s each on 16 vCPUs (AMD EPYC, Intel Xeon).", "r²SCAN+rVV10 relaxation of a slab in our DFT code, 3 runs (48 to 96 atoms): 33 to 109 s each on 16 vCPUs (AMD EPYC).", "r²SCAN+rVV10 single point of a slab in our DFT code, 3 runs (48 to 96 atoms): 22 to 80 s each on 16 vCPUs (AMD EPYC, Intel Xeon)."]}